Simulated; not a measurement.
{"material": "Fm-3m Th(111) on P6₃/mmc WS₂(0001)", "family": "metals on semiconductors and insulators", "design": {"substrate": "WS2", "film": "Th", "fit": 1}, "method": "One abrupt interface between two stoichiometric slabs in vacuum, at 0 K, with the film strained to the substrate. Indices are on the axes of each space group's standard setting. Each crystal was relaxed beforehand in r²SCAN+rVV10 in VASP. The learned potential PET-MAD ranked its faces and endings, and with D3 chose the arrangement, and but for magnetic metals and some other magnets set the film's thinning and inner displacements and each slab's far face, which DFT holds as they are. r²SCAN+rVV10 in our DFT code (PAW, 480 eV, dipole correction) relaxed up to 6 Å on each side of the interface, and the same atoms of each slab alone, for up to three pairs of endings. The values are those of the pair with the highest work of separation less the cost of its two cuts, which is the potential's less what the bare slabs gain in DFT. Band edges are those of the unstrained bulk crystals in HSE06, plus any spin–orbit shift from r²SCAN in VASP, lined up by the atoms' potentials in each slab's middle, and followed to the interface along any field there.", "check_against_measurements": {"summary": "The barriers were compared with published measurements on 249 pairs, whatever face was measured and with a pair's two barriers related by its measured gap, and were 0.45 eV off for electrons and 0.53 for holes (root mean square), with the largest misses on wide gaps. Their differences between two substrates under one metal beat predicting none, though for electrons only narrowly without the gaps of over 5 eV, but those between two metals on one substrate didn't: they were 0.44 eV off against 0.38, though 70% of those measured at 0.2 eV or more had the right sign. The works were compared with those of 62 pairs, mostly from liquid drops on ceramics or glass and then raised by 28% (the median by which the solid metals' calculated surface energies exceed their liquids' measured surface tensions), and were 0.76 J/m² too high on average, most of all on nitrides, SiC and diamond, and their differences were worse than predicting none (1.04 against 0.54 J/m²). The dipole is unchecked. Where two metals' barriers were calculated to differ by 0.65 eV or more, the measured difference was typically a third of that, so a ranking of metals is the calculation's, and may not hold in real contacts. The 25 electron barriers that were calculated at 0.6 eV or less, with 1.5 eV or more for holes, were 0.5 eV too low on average. About a fifth of the library was added after this comparison: most of its magnets, ordered alloys and semimetals, every crystal of over 24 atoms, and those with Pr, Nd or a noble gas. Eleven electron barriers with those metals, seven of them Cr's, were then 0.77 eV off, or 0.43 without Cr on BN, which was 2.2 eV too low. Three more were stopped unfinished.", "properties": {"electron barrier": {"bar": "missed, with an error in a change of substrate of 0.63 eV, against a bar of 0.40 and 1.31 for predicting no change", "least_change_taken_as_resolved": "0.65 eV"}, "hole barrier": {"bar": "missed, with an error in a change of substrate of 0.80 eV, against a bar of 0.40 and 1.71 for predicting no change", "least_change_taken_as_resolved": "0.8 eV"}}, "failed": {"a barrier's change between two metals on one substrate": "an error of 0.44 eV, against a bar of 0.40 and 0.38 for predicting no change", "work of separation": "an error in a change of 1.04 J/m², against a bar of 0.45 and 0.54 for predicting no change"}}, "known_limit": "Against measurements of liquid metals on crystals with a gap, this method's works of separation did worse than predicting no change. They are those of ideal, clean faces, and can be many times the measured ones, above all on diamond, SiC and nitrides.", "warnings": ["Nothing tests whether the two crystals would react, or whether this interface could be grown. Other faces, endings or oxygen contents can give very different values."], "substrate": {"formula": "WS2", "space_group": "P6_3/mmc", "lattice_lengths_A": [3.167, 3.167, 12.419], "face": "(0001)", "cells_in_the_ending": 1, "outer_planes_before_relaxing": "S, W at 1.6 Å", "hse06_gap_eV": 1.5, "r2scan_rvv10_gap_without_spin_orbit_coupling_eV": 1.11, "spin_orbit_coupling_included": true, "bare_ionisation_energy_eV": 5.46, "bare_electron_affinity_eV": 3.95}, "film": {"formula": "Th", "space_group": "Fm-3m", "lattice_lengths_A": [5.022, 5.022, 5.022], "face": "(111)", "cells_in_the_ending": 1, "outer_planes_before_relaxing": "Th, Th at 2.9 Å", "note": "The lattice lengths are the unstrained crystal's, and the bare levels the strained film's.", "bare_work_function_eV": 3.6}, "fit": "3 cells of Th(111) on 4 of WS₂(0001), with [11-2] along [11-20], in 34.8 Å² and 60 atoms; the film is strained by +3.0% and +3.0% in the plane and +1.7% along its normal", "values": {"electron_barrier_eV": 0.55, "hole_barrier_eV": 0.96, "work_of_separation_J_per_m2": 1.12, "shortest_distance_across_A": 2.88, "interface_dipole_eV": -0.9}, "standard_errors": {}, "definitions": {"electron_barrier_eV": "The substrate's conduction edge less the Fermi level.", "hole_barrier_eV": "The Fermi level less the substrate's valence edge.", "work_of_separation_J_per_m2": "The energy to part the interface into two relaxed slabs, with the film still strained.", "shortest_distance_across_A": "The shortest distance between an atom of the substrate and one of the film.", "interface_dipole_eV": "How far joining raises the film's levels against the substrate's, from where a common vacuum level puts them."}, "search": ["the learned potential PET-MAD, with D3's dispersion, relaxed 32 placings, and has a work of separation of 1.52 J/m² for this one", "WS₂ ends, before relaxing and in one cell of its face, in S, W at 1.6 Å"], "other_endings": [], "bonding": "shortest distance across 2.88 Å (Th–S, the film's atom first); contacts within 1.17 times their covalent radii and 0.7 Å of both atoms' shortest: Th–S 20.1 per nm² at 2.88–3.13 Å", "structure": {"cell_A": [[6.335, 0.0, 0.0], [-3.167, 5.486, 0.0], [0.0, 0.0, 46.08]], "symbols": "S W S S W S S W S S W S S W S S W S S W S S W S S W S S W S S W S S W S S W S S W S S W S S W S Th Th Th Th Th Th Th Th Th Th Th Th", "substrate_atoms": 48, "positions_from_the_learned_potential_A": [[1.58, 0.91, 6.72], [-0.0, 1.83, 8.28], [1.58, 0.91, 9.84], [-0.0, 1.83, 12.89], [1.58, 0.91, 14.46], [-0.0, 1.83, 16.02], [1.58, 0.91, 19.1], [-0.0, 1.83, 20.67], [1.58, 0.91, 22.23], [0.0, 1.84, 25.27], [1.6, 0.92, 26.82], [-0.0, 1.81, 28.42], [0.0, 3.66, 6.72], [-1.58, 4.57, 8.28], [0.0, 3.66, 9.84], [-1.58, 4.57, 12.89], [-0.0, 3.66, 14.46], [-1.58, 4.57, 16.02], [-0.0, 3.66, 19.1], [-1.58, 4.57, 20.67], [-0.0, 3.66, 22.23], [-1.57, 4.57, 25.27], [0.0, 3.66, 26.84], [-1.6, 4.59, 28.42], [4.75, 0.91, 6.72], [3.17, 1.83, 8.28], [4.75, 0.91, 9.84], [3.17, 1.83, 12.89], [4.75, 0.91, 14.46], [3.17, 1.83, 16.02], [4.75, 0.91, 19.1], [3.17, 1.83, 20.67], [4.75, 0.91, 22.23], [3.17, 1.83, 25.24], [4.74, 0.92, 26.82], [3.17, 1.83, 28.38], [3.17, 3.66, 6.72], [1.58, 4.57, 8.28], [3.17, 3.66, 9.84], [1.58, 4.57, 12.89], [3.17, 3.66, 14.46], [1.58, 4.57, 16.02], [3.17, 3.66, 19.1], [1.58, 4.57, 20.67], [3.17, 3.66, 22.23], [1.58, 4.57, 25.27], [3.17, 3.65, 26.82], [1.61, 4.59, 28.42], [-0.02, 3.66, 39.36], [1.04, 1.82, 36.58], [-1.13, 5.36, 33.78], [3.17, 1.81, 31.28], [6.32, 0.0, 39.36], [4.21, 3.65, 36.58], [-0.91, 1.84, 33.78], [0.01, 3.66, 30.69], [3.15, 1.83, 39.36], [1.04, 5.48, 36.58], [2.03, 3.77, 33.78], [-3.16, 5.48, 30.85]], "relaxed_positions_A": [[1.58, 0.91, 6.72], [-0.0, 1.83, 8.28], [1.58, 0.91, 9.84], [0.0, 1.83, 12.89], [1.58, 0.91, 14.46], [0.0, 1.83, 16.02], [1.58, 0.91, 19.1], [0.0, 1.83, 20.67], [1.58, 0.91, 22.23], [-0.01, 1.84, 25.37], [1.58, 0.92, 26.9], [-0.02, 1.79, 28.57], [0.0, 3.66, 6.72], [-1.58, 4.57, 8.28], [0.0, 3.66, 9.84], [-1.58, 4.57, 12.89], [0.0, 3.66, 14.46], [-1.58, 4.57, 16.02], [0.0, 3.66, 19.1], [-1.58, 4.57, 20.67], [0.0, 3.66, 22.23], [-1.57, 4.56, 25.37], [-0.0, 3.65, 26.96], [-1.61, 4.59, 28.55], [4.75, 0.91, 6.72], [3.17, 1.83, 8.28], [4.75, 0.91, 9.84], [3.17, 1.83, 12.89], [4.75, 0.91, 14.46], [3.17, 1.83, 16.02], [4.75, 0.91, 19.1], [3.17, 1.83, 20.67], [4.75, 0.91, 22.23], [3.16, 1.82, 25.34], [4.74, 0.91, 26.91], [3.16, 1.82, 28.48], [3.17, 3.66, 6.72], [1.58, 4.57, 8.28], [3.17, 3.66, 9.84], [1.58, 4.57, 12.89], [3.17, 3.66, 14.46], [1.58, 4.57, 16.02], [3.17, 3.66, 19.1], [1.58, 4.57, 20.67], [3.17, 3.66, 22.23], [1.56, 4.55, 25.36], [3.16, 3.64, 26.9], [1.62, 4.58, 28.56], [0.03, 3.72, 39.68], [1.09, 1.88, 36.9], [-1.05, 5.46, 34.07], [3.17, 1.82, 31.36], [6.37, 0.06, 39.68], [4.26, 3.71, 36.9], [-1.01, 1.85, 34.05], [0.02, 3.68, 30.97], [3.2, 1.89, 39.68], [1.09, 5.54, 36.9], [2.1, 3.69, 34.06], [-3.13, 5.5, 31.08]], "largest_force_eV_per_A": 0.026}, "run_times": ["structure search with the learned potential PET-MAD and D3 (60 atoms): 82 s on 16 vCPUs (AMD EPYC).", "r²SCAN+rVV10 potentials and edges of a bulk crystal in our DFT code (6 atoms): 7 s on 16 vCPUs (AMD EPYC).", "HSE06 band edges of a bulk crystal in our DFT code (6 atoms): 10 s on 16 vCPUs (AMD EPYC).", "r²SCAN+rVV10 relaxation of a slab in our DFT code, 2 runs (48 to 60 atoms): 22 to 227 s each on 16 vCPUs (AMD EPYC).", "r²SCAN+rVV10 single point of a slab in our DFT code, 2 runs (48 to 60 atoms): 88 to 164 s each on 16 vCPUs (Intel Xeon).", "r²SCAN+rVV10 relaxation of a slab in our DFT code (12 atoms): 76 s on 16 vCPUs (Intel Xeon).", "r²SCAN+rVV10 single point of a slab in our DFT code (12 atoms): 31 s on 16 vCPUs (AMD EPYC)."]}